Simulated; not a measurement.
{"formula": "Cm(SO4)(OH)", "space_group": "P2_1/c", "property": "altermagnetism and spin splitting", "method": {"name": "r²SCAN", "program": "dft", "known_error": "Its classing of a given order agreed with a second analysis for all 137 antiferromagnets in our tests, so it is as sure as the calculated order and structure."}, "notes": ["The values leave out spin–orbit coupling.", "The remaining notes are on the crystal's structure and ground state.", "Nearly all the compounds of Cm from which the hull is built are copies of like elements' compounds, so a missing competing phase is likelier than usual.", "The gap in r²SCAN is typically 20 to 30% too narrow, by our tests.", "With spin–orbit coupling a gap in r²SCAN is usually too narrow, so it needn't be nearer the real one than the gap without.", "r²SCAN can choose the wrong magnetic order, or give one to a crystal that really has none."], "values": {"is_altermagnet": false, "largest_spin_moment_within_a_sphere_μB": 6.47, "best_other_order_less_best_altermagnet_meV_per_magnetic_atom": -5.0}, "structure": {"cell": {"a": 4.467, "b": 12.422, "c": 7.035, "beta": 111.15}, "sites": [["Cm", "4e", 0.1636, 0.0634, 0.3015], ["H", "4e", 0.21, 0.6545, 0.9757], ["S", "4e", 0.4073, 0.1463, 0.8886], ["O", "4e", 0.1987, 0.0686, 0.9497], ["O", "4e", 0.2347, 0.5847, 0.0418], ["O", "4e", 0.2288, 0.2531, 0.3218], ["O", "4e", 0.2989, 0.6661, 0.4366], ["O", "4e", 0.4751, 0.0976, 0.7169]], "relaxed_in": "r²SCAN", "starting_structure": "a guess, made by putting other elements into another crystal's structure, with its cell estimated from like compounds, by learned potentials and a fit to DFT's volumes"}, "ground_state": {"method": "r²SCAN", "program": "dft", "energy_above_hull_meV_per_atom": 0, "magnetic_order": "antiferromagnetic"}, "notes_on_the_results": {"notes": ["In the calculated order, spins are opposed in all of the Cm–Cm pairs at 3.64 Å and in all at 3.92 Å. The real crystal's pattern can be another.", "It isn't an altermagnet, since an inversion takes one spin's atoms to the other's, which makes the two spins' bands the same at every k-point. Of the orders that were searched, the best altermagnet lies 5 meV per Cm higher. That compares the best order of each sort on the structure and k-points of the search's rougher runs, and so leaves out what each gains by relaxing."]}}